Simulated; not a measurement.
{"formula": "Ba2Sb2O2Se3", "space_group": "C2/m", "property": "phonon spectrum", "method": {"name": "harmonic phonons by finite displacements in r²SCAN+rVV10", "program": "Our DFT code for the forces and phonopy 4.13 for the interpolation, with our own scripts for the force constants and sums", "known_error": "In our tests of r²SCAN, 11 of 136 crystals with a measured structure had an imaginary mode, and in 7 crystals whose lowest mode was at 20i to 73i cm⁻¹, VASP's lay within 9 cm⁻¹ of it."}, "notes": ["The force constants are from frozen waves at 6 distinct wavevectors, on a superlattice that is at least 8 Å across.", "The LO–TO splitting is from Born charges and ε∞ found by perturbation theory in our DFT code with r²SCAN.", "The optical frequencies at Γ are without the shift of the longitudinal modes.", "The zone's boundary is listed only where a wave doubles the cell.", "The dispersion's lines are in the reciprocal axes of the conventional cell, and run from Γ up to the wave that doubles the primitive cell. A point with * is interpolated, which is least sure for the lowest branches, and can make a real mode imaginary. At ζ = 0 the longitudinal modes have their shift for that direction. On a superlattice under 10 Å across, a low mode with * can be off by half or more, as one was in our test of HfVGe.", "A negative frequency is an imaginary one.", "Wavevectors q are in the reciprocal axes of the conventional cell.", "The values leave out spin–orbit coupling.", "The remaining notes are on the crystal's structure and ground state.", "Without spin–orbit coupling, a narrow gap in r²SCAN+rVV10 of a compound of Sb, Te, Hg or Tl can be too wide as well as too narrow."], "caution": "Some of these results are doubtful; see the notes after them.", "structure": {"cell": {"a": 13.799, "b": 4.124, "c": 9.844, "beta": 124.41}, "sites": [["Ba", "4i", 0.0937, 0, 0.3903], ["Sb", "4i", 0.3129, 0, 0.8584], ["O", "4i", 0.3152, 0, 0.662], ["Se", "2a", 0, 0, 0], ["Se", "4i", 0.3586, 0, 0.2843]], "relaxed_in": "r²SCAN+rVV10", "starting_structure": "a guess, made by putting other elements into another crystal's structure, and relaxing or resizing it with learned potentials"}, "values": {"has_imaginary_modes": true, "most_imaginary_frequency_cm-1": -45, "most_imaginary_at": "q = (1, 0, 1/2)", "highest_frequency_cm-1": 634, "optical_frequencies_at_gamma_cm-1": [-33, 54, 63, 73, 77, 81, 85, 96, 100, 105, 113, 120, 130, 131, 143, 152, 156, 176, 289, 289, 298, 300, 584, 618], "highest_longitudinal_frequency_at_gamma_cm-1": 634, "frequencies_at_zone_boundary_cm-1": {"q = (1, 0, 1/2)": [-45, 33, 36, 56, 59, 66, 68, 72, 79, 81, 83, 88, 111, 117, 125, 130, 136, 151, 156, 159, 184, 290, 294, 301, 313, 600, 625], "q = (1/2, 1/2, 0)": [-42, 61, 62, 70, 71, 75, 77, 83, 89, 91, 100, 101, 112, 112, 128, 134, 139, 144, 147, 151, 153, 276, 279, 326, 335, 585, 588], "q = (0, 0, 1/2)": [-42, 36, 38, 40, 41, 58, 76, 79, 83, 86, 96, 102, 110, 110, 116, 131, 140, 152, 157, 170, 177, 283, 292, 296, 316, 609, 622], "q = (1, 0, 0)": [-38, 24, 44, 54, 55, 71, 72, 76, 80, 81, 94, 100, 102, 105, 122, 131, 131, 142, 155, 171, 178, 285, 293, 298, 329, 605, 621], "q = (1/2, 1/2, 1/2)": [-27, 59, 61, 63, 69, 72, 83, 88, 89, 95, 97, 98, 113, 118, 123, 124, 135, 142, 146, 151, 161, 275, 280, 326, 335, 587, 588]}, "dispersion_cm-1": {"(ζ, 0, 0)": {"ζ = 0": [-33, 0, 0, 0, 54, 73, 74, 77, 81, 85, 98, 100, 105, 113, 124, 131, 143, 148, 154, 176, 184, 289, 289, 300, 322, 584, 618], "ζ = 1/2*": [-43, 15, 33, 51, 51, 58, 74, 76, 83, 83, 89, 96, 109, 111, 122, 131, 139, 152, 160, 166, 183, 287, 291, 299, 326, 592, 621], "ζ = 1": [-38, 24, 44, 54, 55, 71, 72, 76, 80, 81, 94, 100, 102, 105, 122, 131, 131, 142, 155, 171, 178, 285, 293, 298, 329, 605, 621]}, "(0, ζ, 0)": {"ζ = 0": [0, 0, 0, 54, 63, 73, 76, 77, 85, 96, 100, 105, 113, 120, 130, 130, 143, 152, 156, 172, 176, 289, 298, 300, 321, 584, 618], "ζ = 1/2*": [-28, 56, 62, 63, 66, 80, 81, 83, 93, 93, 97, 99, 110, 120, 124, 125, 138, 139, 149, 150, 162, 277, 278, 326, 336, 585, 588], "ζ = 1": [-38, 24, 44, 54, 55, 71, 72, 76, 80, 81, 94, 100, 102, 105, 122, 131, 131, 142, 155, 171, 178, 285, 293, 298, 329, 605, 621]}, "(0, 0, ζ)": {"ζ = 0": [-33, 0, 0, 0, 54, 73, 75, 77, 81, 85, 96, 100, 105, 113, 122, 131, 143, 151, 154, 174, 176, 289, 289, 300, 309, 612, 618], "ζ = 1/4*": [-38, 20, 20, 36, 51, 58, 75, 79, 84, 91, 95, 101, 107, 107, 121, 131, 141, 153, 154, 173, 176, 286, 290, 298, 313, 610, 620], "ζ = 1/2": [-42, 36, 38, 40, 41, 58, 76, 79, 83, 86, 96, 102, 110, 110, 116, 131, 140, 152, 157, 170, 177, 283, 292, 296, 316, 609, 622]}}, "density_of_states": {"bin_width_cm-1": 40, "percent_of_modes": [3, 20, 28, 21, 5, 0, 3, 8, 5, 0, 0, 0, 0, 0, 5, 3], "percent_imaginary": 1.2}, "mean_frequency_cm-1": null, "zero_point_energy_meV_per_atom": null, "vibrational_entropy_J_per_K_mol_atoms": null, "isochoric_heat_capacity_J_per_K_mol_atoms": null}, "ground_state": {"method": "r²SCAN+rVV10", "program": "our DFT code", "energy_above_hull_meV_per_atom": 0, "magnetic_order": "none"}, "notes_on_the_results": {"notes": ["There are imaginary modes at 6 of the 6 wavevectors that were calculated. The lowest calculated mode is 45i cm⁻¹ at q = (1, 0, 1/2). It has 59% of its kinetic energy on Sb and 41% on Se, and moves the atoms mostly along b. Sb moves furthest. So the crystal would distort at 0 K, unless zero-point motion prevents it. Heat can make such a structure stable, which harmonic phonons can't show.", "The sums over the modes don't count as values, since they need every mode to be real. With every imaginary mode, which is 1.2% of all, taken as a real one of the same size, the sums over the zone give a mean frequency of 167 cm⁻¹, a zero-point energy of 31.0 meV per atom, and at 298 K an entropy of 38.5 and a heat capacity of 23.0 J/(K·mol of atoms). The lowest gap in the spectrum runs from 184 to 275 cm⁻¹."]}, "run_times": {"this_property": ["Our DFT code, r²SCAN+rVV10 single point, 81 runs: from 6 s (9 atoms, 128 k-points) to 28 s (18 atoms, 64 k-points) on 16 vCPUs (AMD EPYC), summing to 23 min.", "Our DFT code, r²SCAN DFPT permittivity and Born charges with their ground state (9 atoms, 108 k-points, further k-points of its own for the field's response): 57 s on 16 vCPUs (AMD EPYC).", "phonopy, phonon spectrum and thermal properties from given force constants (9 atoms): 4 s on 4 vCPUs (AMD EPYC).", "phonopy, phonon density of states from given force constants (9 atoms): 3 s on 4 vCPUs (AMD EPYC).", "phonopy, phonon dispersion from given force constants (9 atoms): 2 s on 4 vCPUs (AMD EPYC).", "Together these used 6.5 vCPU-hours."]}}